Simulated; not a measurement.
{"series": "added F (2 for each (1×1) cell), on bare (100) faces of the class: metallic nitride", "what_changes": "the material, and with it the slab's cell and thickness", "about": "These values are gathered from the members' own records, and the series may have further members that aren't given here. A pair of members is compared in the methods that have both. The methods disagree on it if two put it in opposite orders, each by more than any stated margin, and it's otherwise too close to tell if one is within that margin. Signs are counted likewise. A percentage is null where the mean size is within the margin. Agreement between methods doesn't show that they're right.", "quantities": [{"quantity": "the mean energy of 1/2 F₂(g) → F(surface), in eV", "methods_and_checks": [{"for": ["bare HfN(100), at 19.6 per nm²", "bare NbN(100), at 20.6 per nm²", "bare TiN(100), at 22.4 per nm²", "bare VN(100), at 23.9 per nm²", "bare ZrN(100), at 19.1 per nm²"], "about": "r²SCAN+rVV10, on the lowest structures that a search on learned potentials and DFT's relaxations found. A mean or a change counts from the starting surface. RPBE and rev-vdW-DF2 are single points on the r²SCAN+rVV10 structures and lattice, and of those only rev-vdW-DF2 has dispersion. The cell keeps the untreated lattice, so a modified layer can be strained. Energies have no zero-point, thermal or spin–orbit terms, and none is a barrier. These values haven't been checked against measurements."}, {"for": ["bare cubic TaN(100), at 20.8 per nm²"], "about": "r²SCAN+rVV10, on the lowest structures that a search on learned potentials and DFT's relaxations found. A mean or a change counts from the starting surface. RPBE and rev-vdW-DF2 are single points on the r²SCAN+rVV10 structures and lattice, and of those only rev-vdW-DF2 has dispersion. The cell keeps the untreated lattice, so a modified layer can be strained. Energies have no zero-point, thermal or spin–orbit terms, and none is a barrier. These values haven't been checked against measurements. "}], "members": [{"member": "bare HfN(100), at 19.6 per nm²", "note": "Back bonds broken in the cell: 16. Added atoms that lie beneath a neighbour: 8. Atoms other than H, N, O, S and halogens that lie over 1.2 Å from the starting places that they best match: 8 Hf (up to 4.4 Å; 8 lifted by over 1.5 Å, and at most 4.4). With so many moved, another matching of the atoms could give far fewer broken and new bonds. The added atoms have parted a group of 32 of its own atoms from the rest, so which atom came from where is unsure. Its own record lists a doubt.", "r²SCAN+rVV10": -4.85, "RPBE": -4.41, "rev-vdW-DF2": -4.49}, {"member": "bare NbN(100), at 20.6 per nm²", "note": "Back bonds broken in the cell: 23. Added atoms that lie beneath a neighbour: 11. Atoms other than H, N, O, S and halogens that lie over 1.2 Å from the starting places that they best match: 8 Nb (up to 7.1 Å; 8 lifted by over 1.5 Å, and at most 6.7). With so many moved, another matching of the atoms could give far fewer broken and new bonds. New bonds among the surface's own atoms: 3 Nb–N. The added atoms have parted a group of 31 of its own atoms from the rest, so which atom came from where is unsure. Its own record lists a doubt.", "r²SCAN+rVV10": -4.25, "RPBE": -3.81, "rev-vdW-DF2": -3.93}, {"member": "bare TiN(100), at 22.4 per nm²", "note": "Back bonds broken in the cell: 16. Added atoms that lie beneath a neighbour: 8. Atoms other than H, N, O, S and halogens that lie over 1.2 Å from the starting places that they best match: 8 Ti (up to 4.2 Å; 8 lifted by over 1.5 Å, and at most 4.2). With so many moved, another matching of the atoms could give far fewer broken and new bonds. The added atoms have parted a group of 32 of its own atoms from the rest, so which atom came from where is unsure. Its own record lists a doubt.", "r²SCAN+rVV10": -4.01, "RPBE": -3.53, "rev-vdW-DF2": -3.68}, {"member": "bare VN(100), at 23.9 per nm²", "note": "Back bonds broken in the cell: 24. Added atoms that lie beneath a neighbour: 8. Atoms other than H, N, O, S and halogens that lie over 1.2 Å from the starting places that they best match: 8 V (up to 6.0 Å; 8 lifted by over 1.5 Å, and at most 5.6). With so many moved, another matching of the atoms could give far fewer broken and new bonds. The added atoms have parted a group of 32 of its own atoms from the rest, so which atom came from where is unsure. Its own record lists a doubt.", "r²SCAN+rVV10": -3.65, "RPBE": -3.22, "rev-vdW-DF2": -3.39}, {"member": "bare ZrN(100), at 19.1 per nm²", "note": "Back bonds broken in the cell: 17. Added atoms that lie beneath a neighbour: 1. Atoms other than H, N, O, S and halogens that lie over 1.2 Å from the starting places that they best match: 4 Zr (up to 3.0 Å; 2 lifted by over 1.5 Å, and at most 2.4). Its own record lists a doubt.", "r²SCAN+rVV10": -4.58, "RPBE": -3.91, "rev-vdW-DF2": -4.19}, {"member": "bare cubic TaN(100), at 20.8 per nm²", "note": "Back bonds broken in the cell: 20. Added atoms that lie beneath a neighbour: 8. Atoms other than H, N, O, S and halogens that lie over 1.2 Å from the starting places that they best match: 8 Ta (up to 6.5 Å; 8 lifted by over 1.5 Å, and at most 6.1). With so many moved, another matching of the atoms could give far fewer broken and new bonds. The added atoms have parted a group of 32 of its own atoms from the rest, so which atom came from where is unsure. Its own record lists a doubt.", "r²SCAN+rVV10": -4.64, "RPBE": -4.19, "rev-vdW-DF2": -4.31}], "agreement": {"margin": 0.03, "all methods": {"on_each_member's_sign": {"agree": 6, "disagree": 0}, "on_each_pair's_order": {"agree": 15, "disagree": 0}}, "RPBE against r²SCAN+rVV10": {"on_each_member's_sign": {"agree": 6, "disagree": 0}, "on_each_pair's_order": {"agree": 15, "disagree": 0}, "mean_difference": 0.485, "mean_absolute_difference_as_percent_of_the_mean_size": 11.2, "mean_absolute_difference_in_changes_between_members_as_percent_of_their_mean_size": 16.2}, "rev-vdW-DF2 against r²SCAN+rVV10": {"on_each_member's_sign": {"agree": 6, "disagree": 0}, "on_each_pair's_order": {"agree": 15, "disagree": 0}, "mean_difference": 0.332, "mean_absolute_difference_as_percent_of_the_mean_size": 7.7, "mean_absolute_difference_in_changes_between_members_as_percent_of_their_mean_size": 9.4}}}, {"quantity": "the change of the work function, in eV", "methods_and_checks": [{"for": ["bare HfN(100), at 19.6 per nm²", "bare NbN(100), at 20.6 per nm²", "bare TiN(100), at 22.4 per nm²", "bare VN(100), at 23.9 per nm²", "bare ZrN(100), at 19.1 per nm²"], "about": "r²SCAN+rVV10, on the lowest structures that a search on learned potentials and DFT's relaxations found. A mean or a change counts from the starting surface. RPBE and rev-vdW-DF2 are single points on the r²SCAN+rVV10 structures and lattice, and of those only rev-vdW-DF2 has dispersion. The cell keeps the untreated lattice, so a modified layer can be strained. Energies have no zero-point, thermal or spin–orbit terms, and none is a barrier. These values haven't been checked against measurements. A rebuilt layer's shift of levels depends on the structure that its search ended in, which all the methods share. In 76 such layers a second search moved it by a mean 22% (0.24 eV) in r²SCAN+rVV10, and by up to 2 eV, with a change of sign. It moved 78 plain overlayers' shifts by a mean 4%, and seven of those by 0.05 to 0.5 eV."}, {"for": ["bare cubic TaN(100), at 20.8 per nm²"], "about": "r²SCAN+rVV10, on the lowest structures that a search on learned potentials and DFT's relaxations found. A mean or a change counts from the starting surface. RPBE and rev-vdW-DF2 are single points on the r²SCAN+rVV10 structures and lattice, and of those only rev-vdW-DF2 has dispersion. The cell keeps the untreated lattice, so a modified layer can be strained. Energies have no zero-point, thermal or spin–orbit terms, and none is a barrier. These values haven't been checked against measurements. A rebuilt layer's shift of levels depends on the structure that its search ended in, which all the methods share. In 76 such layers a second search moved it by a mean 22% (0.24 eV) in r²SCAN+rVV10, and by up to 2 eV, with a change of sign. It moved 78 plain overlayers' shifts by a mean 4%, and seven of those by 0.05 to 0.5 eV."}], "members": [{"member": "bare HfN(100), at 19.6 per nm²", "note": "Its own record lists a doubt.", "r²SCAN+rVV10": 4.69, "RPBE": 4.66, "rev-vdW-DF2": 4.38}, {"member": "bare NbN(100), at 20.6 per nm²", "note": "Its own record lists a doubt.", "r²SCAN+rVV10": 2.17, "RPBE": 2.15, "rev-vdW-DF2": 1.97}, {"member": "bare TiN(100), at 22.4 per nm²", "note": "Its own record lists a doubt.", "r²SCAN+rVV10": 4.82, "RPBE": 4.64, "rev-vdW-DF2": 4.44}, {"member": "bare VN(100), at 23.9 per nm²", "note": "Its own record lists a doubt.", "r²SCAN+rVV10": 2.49, "RPBE": 2.16, "rev-vdW-DF2": 1.96}, {"member": "bare ZrN(100), at 19.1 per nm²", "note": "Its own record lists a doubt.", "r²SCAN+rVV10": 4.35, "RPBE": 4.25, "rev-vdW-DF2": 4.03}, {"member": "bare cubic TaN(100), at 20.8 per nm²", "note": "Its own record lists a doubt.", "r²SCAN+rVV10": 2.72, "RPBE": 2.63, "rev-vdW-DF2": 2.43}], "agreement": {"margin": 0.03, "all methods": {"on_each_member's_sign": {"agree": 6, "disagree": 0}, "on_each_pair's_order": {"agree": 13, "disagree": 0, "too_close_to_tell": 2}}, "RPBE against r²SCAN+rVV10": {"on_each_member's_sign": {"agree": 6, "disagree": 0}, "on_each_pair's_order": {"agree": 13, "disagree": 0, "too_close_to_tell": 2}, "mean_difference": -0.125, "mean_absolute_difference_as_percent_of_the_mean_size": 3.5, "mean_absolute_difference_in_changes_between_members_as_percent_of_their_mean_size": 9.4}, "rev-vdW-DF2 against r²SCAN+rVV10": {"on_each_member's_sign": {"agree": 6, "disagree": 0}, "on_each_pair's_order": {"agree": 14, "disagree": 0, "too_close_to_tell": 1}, "mean_difference": -0.338, "mean_absolute_difference_as_percent_of_the_mean_size": 9.6, "mean_absolute_difference_in_changes_between_members_as_percent_of_their_mean_size": 9.0}}}]}